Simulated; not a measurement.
{"formula": "Y3SbO7", "space_group": "P-1", "property": "band gap", "method": {"name": "HSE06, without phonons or spin–orbit coupling, but for the values that name the coupling", "program": "dft", "known_error": "In our tests on crystals other than halides to which it gave 4 to 6 eV, HSE06 missed 14 measured band gaps by 0.4 eV on average, nearly always too narrow, and 28 edges of absorption by as much, either way."}, "notes": ["HSE06's band edges were sought on its k-mesh, at points where the ground state's bands lie at or near their edges, and where its own levels pointed to a narrower gap. So a place that symmetry doesn't fix is usually taken from those bands, and is only rough.", "The change that spin–orbit coupling makes to the gap is from HSE06 made self-consistent with it.", "Coordinates of k are in the reciprocal axes of the conventional cell."], "structure": {"cell": {"a": 6.373, "b": 6.429, "c": 7.508, "alpha": 73.21, "beta": 89.81, "gamma": 81.93}, "sites": [["Y", "2i", 0.262, 0.4721, 0.3858], ["Y", "2i", 0.2647, 0.4652, 0.8831], ["Y", "2i", 0.4602, 0.9947, 0.2514], ["Sb", "1a", 0, 0, 0], ["Sb", "1b", 0, 0, 0.5], ["O", "2i", 0.0713, 0.6684, 0.6106], ["O", "2i", 0.0758, 0.6788, 0.047], ["O", "2i", 0.0971, 0.9356, 0.2669], ["O", "2i", 0.2886, 0.0635, 0.5165], ["O", "2i", 0.2902, 0.0664, 0.9528], ["O", "2i", 0.4412, 0.3513, 0.1656], ["O", "2i", 0.4548, 0.3612, 0.6573]], "relaxed_in": "r²SCAN", "starting_structure": "a guess, made by putting other elements into another crystal's structure, and relaxing or resizing it with learned potentials"}, "values": {"band_gap_eV": 5.05, "gap_type": "indirect", "valence_top_at": "near k = (−0.46, 0.1, 0.37)", "conduction_bottom_at": "Γ", "least_direct_gap_eV": 5.11, "least_direct_gap_at": "Γ", "band_gap_with_spin_orbit_eV": 5.06, "least_direct_gap_with_spin_orbit_eV": 5.11}, "ground_state": {"method": "r²SCAN", "program": "dft", "energy_above_hull_meV_per_atom": 0, "band_gap_eV": 4.03, "band_gap_with_spin_orbit_eV": 4.04, "magnetic_order": "none"}, "run_times": {"this_property": ["HSE06 single point with band energies, 2 runs (22 atoms, 18 k-points): 17 s (bands at 1 k-point) and 26 s (bands at 8 k-points) on 16 vCPUs (AMD EPYC).", "HSE06+SOC single point with band energies (22 atoms, 18 k-points, bands at 1 k-point): 67 s on 32 vCPUs (AMD EPYC).", "Together these used 47 vCPU-minutes."]}}